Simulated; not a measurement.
{"series": "Core-level shifts of Zr in bixbyite Sc₂O₃", "what_changes": "its site, its partner and the charge", "about": "These values are gathered from the members' own records, and the series may have further members that aren't given here. A pair of members is compared in the methods that have both. The methods disagree on it if two put it in opposite orders, each by more than any stated margin, and it's otherwise too close to tell if one is within that margin. Signs are counted likewise. A percentage is null where the mean size is within the margin. Agreement between methods doesn't show that they're right.", "quantities": [{"quantity": "its Zr 3d shift, against the line of Zr_Sc(+1) in the same crystal, in eV", "methods_and_checks": ["Each is a ΔSCF shift in VASP, with a whole core hole, on r²SCAN's structure in a cell of 160 sites, and is positive for a higher binding energy. A small v is a vacancy. This method missed its lab check: r²SCAN's shifts of hosts' atoms were a mean 56% off those measured for the same bonds at surfaces, at interfaces and in films, mostly too large at charged defects and too small at neutral ones, and its shifts of guests were 89% off. That of Si–H in silicon had the wrong sign, and no metal's line was checked."], "members": [{"member": "Al_Sc–Zr_Sc(+1)", "note": "The Zr has 6 O at 2.06 to 2.16 Å. The site of Sc that holds Al is of kind 1 of 2, which has 6 O at 2.12 Å in the perfect crystal. The site of Sc that holds Zr is of kind 2 of 2, which has 6 O at 2.08 to 2.16 Å in the perfect crystal.", "r²SCAN": -0.02, "HSE06": -0.02, "PBEsol": -0.01}, {"member": "Al_Sc–Zr_Sc(-1)", "note": "The Zr has 6 O at 2.06 to 2.35 Å. The site of Sc that holds Al is of kind 1 of 2, which has 6 O at 2.12 Å in the perfect crystal. The site of Sc that holds Zr is of kind 2 of 2, which has 6 O at 2.08 to 2.16 Å in the perfect crystal.", "r²SCAN": -1.97, "HSE06": -2.28, "PBEsol": -1.7}, {"member": "F_O–Zr_Sc(0)", "note": "The Zr has 5 O at 2.05 to 2.24 Å and 1 F at 2.64 Å. The site of Sc that holds Zr is of kind 2 of 2, which has 6 O at 2.08 to 2.16 Å in the perfect crystal.", "r²SCAN": -1.85, "HSE06": -2.16, "PBEsol": -1.55}, {"member": "Mg_Sc–Zr_Sc(0)", "note": "The Zr has 6 O at 2.05 to 2.15 Å. The site of Sc that holds Mg is of kind 1 of 2, which has 6 O at 2.12 Å in the perfect crystal. The site of Sc that holds Zr is of kind 2 of 2, which has 6 O at 2.08 to 2.16 Å in the perfect crystal.", "r²SCAN": -0.32, "HSE06": -0.34, "PBEsol": -0.3}, {"member": "N_O–Zr_Sc(-2)", "note": "The Zr has 5 O at 2.08 to 2.38 Å and 1 N at 2.10 Å. The site of Sc that holds Zr is of kind 2 of 2, which has 6 O at 2.08 to 2.16 Å in the perfect crystal.", "r²SCAN": -2.64, "HSE06": -2.96, "PBEsol": -2.34}, {"member": "N_O–Zr_Sc(0)", "note": "The Zr has 1 N at 2.02 Å and 5 O at 2.09 to 2.19 Å. The site of Sc that holds Zr is of kind 2 of 2, which has 6 O at 2.08 to 2.16 Å in the perfect crystal.", "r²SCAN": -1.02, "HSE06": -1.1, "PBEsol": -0.94}, {"member": "Zr_Sc(-1)", "note": "The Zr has 6 O at 2.07 to 2.35 Å. The site of Sc that holds Zr is of kind 2 of 2, which has 6 O at 2.08 to 2.16 Å in the perfect crystal.", "r²SCAN": -1.92, "HSE06": -2.23, "PBEsol": -1.65}, {"member": "Zr_Sc–H_i(0)", "note": "The Zr has 1 H at 2.03 Å and 6 O at 2.07 to 2.22 Å. The site of Sc that holds Zr is of kind 2 of 2, which has 6 O at 2.08 to 2.16 Å in the perfect crystal.", "r²SCAN": -0.43, "HSE06": -0.48, "PBEsol": -0.41}, {"member": "Zr_Sc–Zr_Sc(-2)", "note": "The Zr has 6 O at 2.04 to 2.46 Å. The site of Sc that holds Zr is of kind 2 of 2, which has 6 O at 2.08 to 2.16 Å in the perfect crystal. The site of Sc that holds Zr is of kind 2 of 2, which has 6 O at 2.08 to 2.16 Å in the perfect crystal. With the hole the far atoms feel only part of the charge that they do of a hole in the perfect crystal (64% in r²SCAN, 62% in HSE06 and 65% in PBEsol). So some charge may have fallen towards that hole, or another final state may lie close by, and this shift is less sure.", "r²SCAN": -3.02, "HSE06": -3.43, "PBEsol": -2.66}, {"member": "Zr_Sc–Zr_Sc(0)", "note": "The Zr has 6 O at 2.07 to 2.31 Å. The site of Sc that holds Zr is of kind 2 of 2, which has 6 O at 2.08 to 2.16 Å in the perfect crystal. The site of Sc that holds Zr is of kind 2 of 2, which has 6 O at 2.08 to 2.16 Å in the perfect crystal.", "r²SCAN": -1.54, "HSE06": -1.78, "PBEsol": -1.32}, {"member": "Zr_Sc–v_O(+1)", "note": "The Zr has 5 O at 2.06 to 2.15 Å. The site of Sc that holds Zr is of kind 2 of 2, which has 6 O at 2.08 to 2.16 Å in the perfect crystal.", "r²SCAN": -1.03, "HSE06": -1.16, "PBEsol": -0.87}, {"member": "Zr_Sc–v_O(-1)", "note": "The Zr has 5 O at 2.08 to 2.29 Å. The site of Sc that holds Zr is of kind 2 of 2, which has 6 O at 2.08 to 2.16 Å in the perfect crystal.", "r²SCAN": -2.53, "HSE06": -2.94, "PBEsol": -2.15}, {"member": "Zr_Sc–v_Sc(-2)", "note": "The Zr has 6 O at 1.98 to 2.21 Å. The empty site of Sc is of kind 1 of 2, which has 6 O at 2.12 Å in the perfect crystal. The site of Sc that holds Zr is of kind 2 of 2, which has 6 O at 2.08 to 2.16 Å in the perfect crystal.", "r²SCAN": -0.96, "HSE06": -1.01, "PBEsol": -0.92}], "agreement": {"margin": 0.1, "all methods": {"on_each_member's_sign": {"agree": 12, "disagree": 0, "too_close_to_tell": 1}, "on_each_pair's_order": {"agree": 72, "disagree": 0, "too_close_to_tell": 6}}, "HSE06 against r²SCAN": {"on_each_member's_sign": {"agree": 12, "disagree": 0, "too_close_to_tell": 1}, "on_each_pair's_order": {"agree": 72, "disagree": 0, "too_close_to_tell": 6}, "mean_difference": -0.203, "mean_absolute_difference_as_percent_of_the_mean_size": 13.7, "mean_absolute_difference_in_changes_between_members_as_percent_of_their_mean_size": 15.8}, "PBEsol against r²SCAN": {"on_each_member's_sign": {"agree": 12, "disagree": 0, "too_close_to_tell": 1}, "on_each_pair's_order": {"agree": 73, "disagree": 0, "too_close_to_tell": 5}, "mean_difference": 0.187, "mean_absolute_difference_as_percent_of_the_mean_size": 12.6, "mean_absolute_difference_in_changes_between_members_as_percent_of_their_mean_size": 14.5}}}]}